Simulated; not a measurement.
{"series": "A film of polar (Pca2₁) Hf₀.₅Zr₀.₅O₂ (001), 8 cation planes thick, at the polar bulk's lattice, between Mo(110) electrodes, polarised upwards, with one O moved from the film's outermost layer into the electrode", "what_changes": "the defect's depth, from the bottom", "about": "These values are gathered from the members' own records, and the series may have further members that aren't given here. A pair of members is compared in the methods that have both. The methods disagree on it if two put it in opposite orders, each by more than any stated margin, and it's otherwise too close to tell if one is within that margin. Signs are counted likewise. A percentage is null where the mean size is within the margin. Agreement between methods doesn't show that they're right.", "quantities": [{"quantity": "the energy to make the defect, in eV", "methods_and_checks": ["Each is a shorted, periodic stack at 0 K, relaxed in r²SCAN+rVV10 in VASP from one domain, with interfaces that the learned potential PET-MAD proposed. The other methods are single points on that structure. The electrodes are strained onto the film, by amounts and in cells that can differ between members. An alloy is one ordered arrangement. A stack with an electrode of pure Fe, Co or Ni has collinear spin, and any other has no spin, even if it's magnetic. A defect can trade electrons with the electrodes, and a charged one is then a sheet of charge, which can cost more than a dilute one would. Against measurements of which electrode takes more oxygen from Hf₀.₅Zr₀.₅O₂, three of four pairs are in the right order, which just misses our mark. TiN rightly comes before RuO₂, Mo and Pt, but W wrongly comes after Pt, by 0.3 eV (9%). Faces of nearly the same energy can have very different barriers, and the search can miss a lower one. Between HfO₂, Hf₀.₅Zr₀.₅O₂ and ZrO₂ on one electrode, beyond the usual shift between those films, 30% of the barriers differed by over 0.25 eV (14% of their mean), and the worst by 2.5 eV, which can reverse the change on switching. So such a difference may come from the face that was found, and not from the film or electrode."], "members": [{"member": "at the bottom face", "note": "There is one in 79 Å², and the emptied site is -1.1 Å above the bottom cation plane and the atom is -3.6 Å above the bottom cation plane.", "r²SCAN+rVV10": 2.55, "PBEsol": 2.25, "LDA": 2.09, "RPBE": 2.55}, {"member": "at the top face", "note": "There is one in 79 Å², and the emptied site is 18.7 Å above the bottom cation plane and the atom is 21.1 Å above the bottom cation plane.", "r²SCAN+rVV10": 2.33, "PBEsol": 2.11, "LDA": 1.94, "RPBE": 2.51}], "agreement": {"margin": 0.05, "all methods": {"on_each_member's_sign": {"agree": 2, "disagree": 0}, "on_each_pair's_order": {"agree": 0, "disagree": 0, "too_close_to_tell": 1}}, "PBEsol against r²SCAN+rVV10": {"on_each_member's_sign": {"agree": 2, "disagree": 0}, "on_each_pair's_order": {"agree": 1, "disagree": 0}, "mean_difference": -0.26, "mean_absolute_difference_as_percent_of_the_mean_size": 10.7, "mean_absolute_difference_in_changes_between_members_as_percent_of_their_mean_size": 36.4}, "LDA against r²SCAN+rVV10": {"on_each_member's_sign": {"agree": 2, "disagree": 0}, "on_each_pair's_order": {"agree": 1, "disagree": 0}, "mean_difference": -0.425, "mean_absolute_difference_as_percent_of_the_mean_size": 17.4, "mean_absolute_difference_in_changes_between_members_as_percent_of_their_mean_size": 31.8}, "RPBE against r²SCAN+rVV10": {"on_each_member's_sign": {"agree": 2, "disagree": 0}, "on_each_pair's_order": {"agree": 0, "disagree": 0, "too_close_to_tell": 1}, "mean_difference": 0.09, "mean_absolute_difference_as_percent_of_the_mean_size": 3.7, "mean_absolute_difference_in_changes_between_members_as_percent_of_their_mean_size": 81.8}}}]}